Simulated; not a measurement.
{"material": "amorphous Si₉₀Y₁₀ oxynitride with 17% N", "family": "silicate, aluminate and oxynitride glasses", "design": {"Al": 0, "Mg": 0, "Sr": 0, "La": 0, "Y": 10, "Sc": 0, "Ta": 0, "Ti": 0, "nitrogen": 17}, "nominal_atomic_percent": {"Si": 32.17, "Y": 3.58, "O": 53.33, "N": 10.92}, "method": "One small cell of this glass, which a learned potential quenched from the melt. r²SCAN in the DFT code relaxed the atoms without spin, in a cell whose volume the potential had set, and HSE06 was run on the result. A gap lies between a cell's highest filled and lowest empty levels at Γ, so tail and defect states count. The formation energy is from the elements' crystals and O₂ and N₂ molecules, with no correction. The quench is many orders of magnitude faster than any real melt's, and the glass has no hydrogen or pores, so a deposited film may be denser or lighter. This composition may crystallise, unmix or lose nitrogen when it is really melted.", "check_against_measurements": "None of these values has been checked against measurements.", "atoms_in_the_cell": {"N": 9, "O": 43, "Si": 26, "Y": 3}, "shows_crystalline_order": false, "formation_energy_ev_per_atom": -2.616, "r2scan_gap_ev": 4.222, "hse06_gap_ev": 5.185, "relaxation": {"converged": true, "steps": 8, "energy_change_ev": -0.127, "largest_force_left_ev_per_angstrom": 0.056}, "structure_from_the_learned_potential": {"cubic_cell_side_angstrom": 10.406, "positions_angstrom": {"N": [[3.51, 0.04, 5.254], [7.586, 6.811, 5.125], [0.607, 1.589, 1.924], [4.935, 8.112, 6.284], [0.173, 7.444, 2.402], [2.842, 1.735, 0.134], [2.843, 1.298, 7.74], [5.01, 2.336, 4.481], [6.622, 4.477, 3.52]], "O": [[5.63, 7.748, 3.543], [3.262, 1.129, 2.67], [10.255, 6.583, 10.142], [5.507, 4.726, 5.964], [0.586, 2.396, 9.053], [1.66, 5.457, 3.618], [6.354, 9.607, 5.116], [7.646, 6.304, 9.861], [9.175, 6.541, 7.498], [8.114, 9.005, 3.169], [9.143, 8.812, 6.222], [8.657, 1.675, 2.641], [0.817, 0.132, 6.33], [5.315, 1.261, 9.372], [8.585, 8.477, 9.184], [5.732, 2.428, 1.944], [7.503, 6.783, 2.348], [5.963, 9.95, 2.394], [6.624, 4.493, 8.398], [1.968, 5.773, 1.135], [9.682, 9.785, 1.375], [3.335, 8.422, 8.454], [7.305, 2.794, 5.56], [8.696, 2.119, 7.787], [2.156, 2.035, 4.959], [8.751, 3.89, 9.755], [0.015, 9.625, 4.017], [1.873, 8.18, 0.27], [0.733, 8.018, 8.248], [9.94, 3.164, 5.616], [4.505, 3.227, 7.788], [8.954, 1.38, 10.357], [4.252, 4.826, 2.252], [2.133, 3.409, 2.38], [9.33, 5.2, 3.47], [5.372, 0.612, 7.005], [10.355, 6.82, 5.133], [6.415, 4.509, 0.684], [4.429, 5.967, 7.982], [1.362, 10.253, 9.274], [6.659, 8.429, 0.72], [8.827, 0.828, 5.441], [5.947, 8.007, 8.731]], "Si": [[9.371, 2.467, 9.231], [7.7, 5.819, 3.61], [5.736, 4.036, 2.078], [4.93, 9.847, 5.986], [0.925, 7.011, 0.879], [9.927, 10.014, 5.514], [2.265, 0.852, 6.192], [7.36, 4.737, 9.811], [8.733, 2.318, 6.202], [9.557, 1.016, 1.42], [5.259, 4.616, 7.565], [1.879, 8.742, 9.139], [6.729, 8.363, 2.381], [2.637, 4.941, 2.337], [7.187, 7.831, 9.742], [4.635, 7.586, 7.885], [4.546, 1.61, 8.027], [1.888, 1.389, 9.196], [9.701, 8.916, 2.723], [9.744, 7.381, 8.797], [0.222, 6.272, 3.655], [6.176, 7.89, 5.07], [3.615, 1.488, 4.256], [9.029, 7.2, 6.015], [2.173, 1.906, 1.63], [6.009, 3.606, 4.904]], "Y": [[6.943, 0.942, 3.733], [0.091, 3.006, 3.595], [4.889, 0.758, 0.917]]}}, "structure_relaxed_by_dft": {"cubic_cell_side_angstrom": 10.406, "positions_angstrom": {"N": [[3.518, 0.075, 5.259], [7.598, 6.836, 5.109], [0.615, 1.586, 1.952], [4.967, 8.132, 6.296], [0.201, 7.441, 2.402], [2.837, 1.692, 0.121], [2.835, 1.31, 7.728], [4.968, 2.39, 4.503], [6.628, 4.47, 3.536]], "O": [[5.65, 7.752, 3.534], [3.282, 1.141, 2.664], [10.275, 6.576, 10.145], [5.56, 4.785, 5.973], [0.561, 2.375, 9.051], [1.612, 5.38, 3.608], [6.337, 9.646, 5.099], [7.686, 6.276, 9.872], [9.177, 6.522, 7.494], [8.138, 8.962, 3.166], [9.146, 8.804, 6.241], [8.659, 1.669, 2.646], [0.811, 0.149, 6.328], [5.316, 1.36, 9.366], [8.59, 8.45, 9.194], [5.737, 2.421, 1.965], [7.507, 6.768, 2.319], [6.012, 9.965, 2.388], [6.59, 4.492, 8.418], [1.986, 5.782, 1.136], [9.708, 9.781, 1.389], [3.345, 8.436, 8.451], [7.272, 2.775, 5.588], [8.654, 2.101, 7.809], [2.129, 2.039, 4.941], [8.729, 3.858, 9.771], [0.012, 9.624, 4.03], [1.881, 8.178, 0.245], [0.732, 7.999, 8.24], [9.89, 3.17, 5.638], [4.486, 3.237, 7.699], [8.958, 1.364, 10.384], [4.253, 4.841, 2.268], [2.163, 3.396, 2.336], [9.324, 5.217, 3.474], [5.364, 0.605, 7.037], [10.368, 6.844, 5.125], [6.393, 4.502, 0.697], [4.395, 5.965, 7.975], [1.364, 10.242, 9.253], [6.658, 8.431, 0.714], [8.809, 0.815, 5.452], [5.944, 7.948, 8.745]], "Si": [[9.348, 2.436, 9.241], [7.697, 5.824, 3.594], [5.732, 4.031, 2.096], [4.939, 9.869, 5.995], [0.947, 7.015, 0.871], [9.918, 10.018, 5.522], [2.262, 0.862, 6.184], [7.349, 4.716, 9.822], [8.703, 2.302, 6.214], [9.569, 1.012, 1.445], [5.24, 4.634, 7.556], [1.875, 8.735, 9.115], [6.746, 8.374, 2.371], [2.641, 4.922, 2.326], [7.195, 7.8, 9.753], [4.629, 7.575, 7.879], [4.54, 1.642, 8.015], [1.877, 1.384, 9.18], [9.718, 8.913, 2.733], [9.748, 7.357, 8.795], [0.221, 6.267, 3.65], [6.187, 7.926, 5.05], [3.599, 1.513, 4.247], [9.039, 7.196, 6.018], [2.178, 1.879, 1.614], [6.001, 3.62, 4.932]], "Y": [[6.92, 0.99, 3.702], [0.168, 3.016, 3.635], [4.895, 0.782, 0.886]]}}, "run_times": ["a learned potential's quench at 7 K/ps in LAMMPS, 4 melts to a run, 4 runs (400 atoms): 3,364 to 4,184 s each on 4 vCPUs (AMD EPYC).", "a learned potential's quench of 6 small cells in LAMMPS (81 atoms): 260 s on 4 vCPUs (AMD EPYC).", "r²SCAN relaxation, 6 runs (79 to 81 atoms): 20 to 115 s each on 16 vCPUs (AMD EPYC, Intel Xeon).", "r²SCAN single point, 6 runs (79 to 81 atoms): 6 to 20 s each on 16 vCPUs (AMD EPYC, Intel Xeon).", "HSE06 single point, 6 runs (79 to 81 atoms): 10 to 13 s each on 16 vCPUs (AMD EPYC)."]}